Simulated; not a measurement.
{"formula": "FrHg2F7", "space_group": "Cmmm", "property": "magnetic ground state among collinear orders", "method": {"name": "r²SCAN+rVV10", "program": "dft", "known_error": "On oxides and halides that come out as metals without a U in our tests, it told rightly whether a magnet has a net moment or is an antiferromagnet in 25 of 44, and gave moments to 32 of 38 that have no magnetic order."}, "notes": ["The moments are spins alone, and a site's is that within a sphere whose radius is about 0.4 of its atom's shortest bond.", "A label such as F1 counts that element's sites, in the structure's order.", "The values leave out spin–orbit coupling.", "Nearly all the compounds of Fr from which the hull is built are copies of like elements' compounds, so a missing competing phase is likelier than usual.", "Without a U, r²SCAN+rVV10 can turn an insulating oxide or halide with moments into a metal.", "r²SCAN+rVV10 can give a metal moments that are too large, or that the real one lacks, and can choose the wrong order."], "caution": "Some of these results are doubtful; see the notes after them.", "structure": {"cell": {"a": 6.473, "b": 13.01, "c": 4.306}, "sites": [["Fr", "2a", 0, 0, 0], ["Hg", "4j", 0, 0.3276, 0.5], ["F", "2c", 0.5, 0, 0.5], ["F", "4i", 0, 0.3234, 0], ["F", "8q", 0.188, 0.1558, 0.5]], "relaxed_in": "r²SCAN+rVV10", "starting_structure": "a guess, made by putting other elements into another crystal's structure, with its cell estimated from like compounds, by learned potentials and a fit to DFT's volumes"}, "values": {"magnetic_order": "antiferromagnetic", "kind_of_order_is_decided_in_this_method": false, "net_moment_μB_per_formula_unit": 0.0, "site_moments_μB": {"Hg": [0.08, -0.08], "F1": [0.15, -0.15], "F3": [0.05, -0.05]}, "list_of_orders": [{"order": "the ground state's order (spins opposed in all of the F1–F1 pairs at 6.52 Å and half at 7.22 Å)", "energy_meV_per_magnetic_atom": -2.5}, {"order": "parallel spins", "energy_meV_per_magnetic_atom": 0}, {"order": "spins opposed in none of the F1–F1 pairs at 6.52 Å and all at 7.22 Å", "energy_meV_per_magnetic_atom": 4.1}, {"order": "no moments", "energy_meV_per_magnetic_atom": 6.7}]}, "ground_state": {"method": "r²SCAN+rVV10", "program": "dft", "energy_above_hull_meV_per_atom": 29}, "notes_on_the_results": {"notes": ["By their coarse meshes of k-points, the list's energies can be several meV off.", "The magnetic order is undecided, since the lowest states are too close to rank with confidence. One of them has a net moment of 0.5 μB per formula unit, and the values are for another. Spins are opposed in half of the Hg–Hg pairs at 3.81 Å and in none at 4.31 Å. The spins form (110) layers 2.0 to 3.8 Å apart, two up and two down. The pairs that F bridges at over 140° are Hg–F–Hg at 4.31 Å (177°) and 4.49 Å (180°), all parallel.", "This is the lowest state found from seven collinear starts. The list's distances and energies, per Hg, are from rougher runs with fewer k-points, on the structure relaxed from parallel spins. With the two compared states relaxed and with the full k-points, this state lies 3.2 meV per Hg below parallel spins."]}}